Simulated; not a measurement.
{"formula": "Hf6BP2", "space_group": "P-62m", "property": "orbital make-up of the electronic states", "method": {"name": "r²SCAN, with Löwdin's projections of the states", "program": "our DFT code", "known_error": "In our tests on 61 crystals, our DFT code and VASP agreed within 0.05 eV on a centre and 1 point on a share nine times in ten, but another choice of orbitals often changes a share by 10 to 60% of itself, and typically moves a centre by 0.1 eV, or by 0.3 for an early metal's d and 0.7 for a metal's p."}, "notes": ["Our DFT code projects the states on free atoms' orbitals, made orthogonal by Löwdin's method, and our own script averages over energy, so counts and shares are approximate.", "A shell's centre is the mean energy of the middle 80% of its filled states, over all its element's atoms, and its marks are the means around their 10% and 90% points. Its count includes its share of the bonds, so a formally empty shell has one too.", "Energies are from the Fermi level, and states are counted down to −17 eV. A shell may have gaps between its marks, so its centre is a mean and needn't be a level. Weight in a distant band can pull a mark far out, and the centre too.", "Densities of states are of both spins, and are converged to about 5%, except beside narrow peaks and in dips. Those at the Fermi level are averaged over about 0.1 eV, so beside a steep edge they take in its tail.", "The rest of the states lies in shells that aren't named, such as most elements' outer s, or in no orbital, as between the atoms. Most metals' empty p shells aren't projected on, so their neighbours' counts and shares take in part of that weight.", "These states are calculated without spin–orbit coupling, which would split Hf 5d."], "values": {"filled_shells": {"Hf 5d": {"electrons_per_atom": 3.1, "centre_eV": -2.35, "lower_mark_eV": -6.6, "upper_mark_eV": -0.7}, "B 2p": {"electrons_per_atom": 2.6, "centre_eV": -2.84, "lower_mark_eV": -4.6, "upper_mark_eV": -1.2}, "P 3p": {"electrons_per_atom": 3.7, "centre_eV": -4.47, "lower_mark_eV": -6.1, "upper_mark_eV": -2.3}}, "states_at_the_fermi_level_per_eV_per_atom": 0.22, "mean_states_per_eV_per_atom_in_ranges_from_the_fermi_level": {"−1.5 to 0 eV": 0.73, "−0.3 to 0 eV": 0.26, "0 to 0.3 eV": 0.22, "0 to 1.5 eV": 0.59}, "shares_at_the_fermi_level_percent": {"Hf 5d": 90, "P 3p": 3, "B 2p": 2, "the rest": 5}, "states_at_the_fermi_level_per_eV_per_atom_of_its_element": {"Hf 5d": 0.3, "B 2p": 0.031, "P 3p": 0.029}}, "structure": {"cell": {"a": 7.067, "c": 3.562}, "sites": [["Hf", "3f", 0.4089, 0, 0], ["Hf", "3g", 0.7575, 0, 0.5], ["B", "1a", 0, 0, 0], ["P", "2d", "1/3", "2/3", 0.5]], "relaxed_in": "r²SCAN", "starting_structure": "a guess, made by putting other elements into a structure that a learned potential had relaxed, and scaling its cell"}, "ground_state": {"method": "r²SCAN", "program": "our DFT code", "energy_above_hull_meV_per_atom": 34, "magnetic_order": "none"}, "notes_on_the_results": {"notes": ["Within 1.5 eV of the Fermi level the density of states, per eV and atom and averaged over about 0.1 eV, is highest (1.33) at −1.05 eV. It stays above half of that from −1.78 to −0.63 eV, which reaches beyond those 1.5 eV. Within 1.5 eV of the Fermi level it is lowest (0.20) at +0.10 eV."]}, "run_times": {"this_property": ["Our DFT code, r²SCAN single point with density of states (9 atoms, 360 k-points, 2,178-point k-mesh for the density of states): 29 s on 16 vCPUs (AMD EPYC)."]}}